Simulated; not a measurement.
{"reaction": "HfCl3F + HCl → HfCl4 + HF", "what": "Protolysis in the gas: the Cl of HCl takes the place of F on Hf, and that leaves with its H.", "about": "One reaction of two uncharged molecules in the gas. The first is a precursor for atomic layer or chemical vapour deposition, a fragment of one or the product of its earlier exchanges, and the other a co-reactant, etchant, by-product or radical that it may meet. Such reactions run where doses overlap, and are only analogues of those on a surface. The reaction was listed by rule, so the same pair may react faster in another way, and its molecules may never have been made. Each is taken as a monomer, though some, such as BH3 and many of Al's, dimerise. Formulas show which atoms are joined, and no multiple bonds.", "method": {"program": "PySCF 2.15.1, in Gaussian basis sets with density fitting. Elements beyond Kr have scalar-relativistic core potentials, and lighter ones no relativity.", "search": "The learned potential OrbMol-v2 searched each molecule's shapes, conformers and spins. It sought the path from random guesses with the bonds half made, and by drawing the free molecules together, and followed each saddle down on both sides. Isomers of one complex are taken to interconvert freely.", "structures": "The lowest few forms of each molecule and the lowest path's saddles were relaxed in ωB97X-D3(BJ), in def2-TZVP with def2-SVP on C and H. So were that path's intermediates, and the reactants' complex and the deepest one where the potential binds them by over 34 kJ/mol, in one whole spin. That functional also gave the harmonic vibrations (by finite differences), the dipoles, the Mayer bond orders and the Hirshfeld charges, whose free atoms are spherical, spin-restricted Hartree–Fock ones.", "energies": "Single points on those structures in def2-TZVPD, with no counterpoise correction. ωB97M-V is the main method, and each molecule has the spin that is lowest in it. Open shells are unrestricted, and so is a singlet saddle, pair's complex or molecule with a partly filled d shell, where ωB97X-D3(BJ) finds that lower. Those states were tested for stability only in that functional, from which the others start. The d⁰ molecules of Cr, Ru and Os were tested too, unless a doubt says otherwise, but are taken as open shells only where all four functionals prefer that by 8 kJ/mol or more, since exact exchange favours it. Other singlet molecules are restricted and untested. r²SCAN has no exact exchange, and usually puts barriers too low. Spin–orbit coupling is left out, but for the levels of free O, OH and halogen atoms, which are from separate first-order PBE0 runs in our DFT code.", "CCSD(T)": "On restricted Hartree–Fock orbitals with a frozen core, in def2-TZVPP, plus MP2's change on going to def2-QZVPP. It isn't extrapolated to a complete basis. Transition metals' outer s and p shells, and the d shells of Ga to Br and In to I, are correlated in these valence bases with no counterpoise correction, which overbinds their saddles and complexes (by up to 26 kJ/mol, or 39%, in a few tests in MP2).", "thermal_terms": "Ideal gases at 1 bar, of rigid rotors with unscaled harmonic vibrations, each in one conformer. The entropy of modes under about 100 cm⁻¹ is damped by Grimme's formula. All the methods share these terms.", "rates": "Transition-state theory from the free reactants over each saddle, with Eckart's tunnelling. That is in series with their meeting, as hard spheres 5 Å across, and with the products' parting, by detailed balance with such a meeting (or for a single product, with its falling apart at kT/h). They're forward rates, in the limit of high pressure, with any complex in a steady state. An error of 10 kJ/mol changes one eightfold at 300 °C. The shared entropies' error can be tenfold too, and isn't in the spread."}, "known_errors": ["Against measurements on small molecules, ωB97M-V missed three of our five marks. Its reaction enthalpies are off by 7 kJ/mol on average (8%) in 27 cases with no transition metal, which passed, and by 20 (24%) in 14 with one, which missed. Its 16 rates of abstraction are off threefold on average, which passed. Its 12 other rates are off twentyfold, and their changes between like cases by 106%, which missed. The worst are its only two of transition metals: Ti(NMe2)4 with NH3 is ten million times too slow, for no known reason, and Fe(CO)4 with H2, which changes spin, 20,000 times too fast. Its 20 activation energies are off by 7 kJ/mol (42%), which missed. In that order CCSD(T), which lacks that Ti case, is off by 6%, 16%, elevenfold, eightfold and 21%. Four more cases have no calculated rate. Nearly all the rates are of silanes and germanes, and none is of Mo, W, Ru, Rh or Ir, nor of an exchange between centres, a silylation, an addition to an oxo or a transfer of O.", "In 47 random cases with a rate, most of them small, a separate search from other random starts gave one over ten times higher in 1 (2%), by 300,000 times, and over ten times lower in 2.", "DFT refines only the potential's lowest saddle for a stage, unless that fails. "], "molecules": {"HfCl3F": {"spin": "singlet", "reacting_bonds": ["Hf–F 1.89 Å, order 1.05"], "charges_e": ["Hf +0.76"], "dipole_D": 0.04, "symmetry_number": 3}, "HCl": {"spin": "singlet", "reacting_bonds": ["H–Cl 1.28 Å, order 0.99"], "dipole_D": 1.26, "symmetry_number": 1}, "HfCl4": {"spin": "singlet", "reacting_bonds": ["Hf–Cl 2.31 Å, order 1.17"], "charges_e": ["Hf +0.66"], "dipole_D": 0.0, "symmetry_number": 12}, "HF": {"spin": "singlet", "reacting_bonds": ["H–F 0.93 Å, order 0.97"], "dipole_D": 1.9, "symmetry_number": 1}}, "reaction_enthalpy_at_298_K_kJ_mol": {"ωB97M-V": 25.4, "PW6B95-D3(BJ)": 20.7, "PBE0-D3(BJ)": 18.2, "r²SCAN-D4": 26.5, "CCSD(T)": 20.6, "range": "8.3 kJ/mol, 37% of their mean size", "signs": "agree"}, "of_which_zero_point_kJ_mol": 4.5, "reaction_entropy_at_298_K_J_mol_K": -15.2, "ωB97M-V_reaction_free_energy_at_1_bar_kJ_mol": {"100 °C": 31.2, "200 °C": 33.0, "300 °C": 34.8, "400 °C": 36.6}, "paths": [{"whole_spin": "singlet", "tries": 192, "path": "The lowest found. A lower one may exist.", "stages": [{"saddle_between": "the reactants' complex and the products' complex, by descents in DFT", "imaginary_mode_cm-1": "474i", "enthalpy_over_the_free_reactants_at_298_K_kJ_mol": {"ωB97M-V": 21.8, "PW6B95-D3(BJ)": 21.8, "PBE0-D3(BJ)": 13.9, "r²SCAN-D4": 9.9, "CCSD(T)": 23.3, "range": "13.4 kJ/mol, 74% of their mean size", "signs": "agree"}, "of_which_zero_point_kJ_mol": 0.9, "entropy_at_298_K_J_mol_K": -142.3, "parting": ["Hf–F 2.10 Å, order 0.56", "H–Cl 1.51 Å, order 0.54"], "forming": ["Hf–Cl 2.62 Å, order 0.55", "H–F 1.19 Å, order 0.39"], "charge_on_the_first_reactants_atoms_e": -0.04, "structure_Å": "Hf 0.00 0.00 0.00; Cl 1.55 1.37 -1.05; Cl 1.36 -1.62 0.92; Cl -0.84 1.40 1.64; F -0.96 -0.25 -1.86; Cl -2.11 -1.55 0.05; H -1.73 -0.95 -1.29"}], "lowest_complexes_found": [{"what": "the products' complex", "enthalpy_over_the_free_reactants_at_298_K_kJ_mol": {"ωB97M-V": -3.3, "PW6B95-D3(BJ)": -4.3, "PBE0-D3(BJ)": -5.6, "r²SCAN-D4": -3.6, "range": "2.3 kJ/mol, of values near zero", "signs": "agree"}, "entropy_at_298_K_J_mol_K": -125.8, "parting": ["Hf–F 2.46 Å, order 0.21", "H–Cl 2.30 Å, order 0.07"], "forming": ["Hf–Cl 2.38 Å, order 0.98", "H–F 0.95 Å, order 0.89"], "charge_on_the_first_reactants_atoms_e": -0.03}]}], "rates": {"°C": [100, 200, 300, 400], "log10_rate_constant_cm3_per_molecule_and_s": {"ωB97M-V": [-16.9, -16.1, -15.6, -15.2], "PW6B95-D3(BJ)": [-16.9, -16.1, -15.6, -15.2], "PBE0-D3(BJ)": [-15.8, -15.3, -14.9, -14.6], "r²SCAN-D4": [-15.3, -14.8, -14.5, -14.3], "CCSD(T)": [-17.1, -16.3, -15.7, -15.3], "range": [1.8, 1.5, 1.2, 1.0]}, "ωB97M-V_log10_chance_per_collision": [-7.5, -6.8, -6.3, -5.9], "ωB97M-V_limited_at_300_°C_by": "a saddle", "ωB97M-V_tunnelling_factor_at_the_highest_saddle": [1.1, 1.0, 1.0, 1.0]}, "run_times": ["search over shapes, conformers and spins, with the learned potential OrbMol-v2, 4 runs (2 to 5 atoms): 10 to 17 s each on 4 vCPUs (AMD EPYC, Intel Xeon).", "ωB97X-D3(BJ) relaxations and vibrations, and single points in four functionals, in PySCF, 2 runs (5 atoms): 131 to 181 s each on 8 vCPUs (AMD EPYC, Intel Xeon).", "ωB97X-D3(BJ) relaxations and vibrations, and single points in four functionals, in PySCF, 2 runs (2 atoms): 8 to 10 s each on 4 vCPUs (AMD EPYC).", "search for a reaction's path, with the learned potential OrbMol-v2, 2 runs (7 atoms): 94 to 501 s each on 16 vCPUs (AMD EPYC).", "ωB97X-D3(BJ) saddle search and vibrations, and single points in four functionals, in PySCF (7 atoms): 1,691 s on 8 vCPUs (AMD EPYC).", "ωB97X-D3(BJ) relaxation of a complex, its vibrations, and single points in four functionals, in PySCF (7 atoms): 324 s on 8 vCPUs (AMD EPYC).", "CCSD(T) in a triple-zeta basis, and MP2 in that and a quadruple-zeta one, in PySCF (7 atoms): 758 s on 16 vCPUs (Intel Xeon).", "CCSD(T) in a triple-zeta basis, and MP2 in that and a quadruple-zeta one, in PySCF, 2 runs (5 atoms): 256 to 371 s each on 8 vCPUs (AMD EPYC).", "CCSD(T) in a triple-zeta basis, and MP2 in that and a quadruple-zeta one, in PySCF, 2 runs (2 atoms): 4 s each on 4 vCPUs (AMD EPYC)."]}